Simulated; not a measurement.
{"series": "Paramagnetic pairs with Ti on a site of Hf in Hf₀.₅Zr₀.₅O₂ in hafnia's polar orthorhombic form, with Hf and Zr in alternate (001) planes, at the charge -2", "what_changes": "its partner (a small v is a vacancy)", "about": "These values are gathered from the members' own records, and the series may have further members that aren't given here. A pair of members is compared in the methods that have both. The methods disagree on it if two put it in opposite orders, each by more than any stated margin, and it's otherwise too close to tell if one is within that margin. Signs are counted likewise. A percentage is null where the mean size is within the margin. Agreement between methods doesn't show that they're right.", "quantities": [{"quantity": "the principal hyperfine coupling of ¹⁷⁷Hf, for the shell and along the axis where it's largest in HSE06, in MHz", "methods_and_checks": ["These are calculated by DFT in VASP, in HSE06, a dielectric-dependent PBE0, r²SCAN and PBEsol, all at HSE06's static structure, with no spin–orbit coupling. Even in the hybrids, a small isotropic part can be off by tens of per cent or more for that reason, as each record's tests on radicals show. Each cell has one k-point. For the same spin density a coupling goes as 1/S. Against measured couplings, HSE06's median error in size was 7% for nuclei other than transition-metal guests' own, which passed our check, and 39% for those, which missed it: d³ and d⁵ ions were too small, and the d⁷ and d⁸ ions of Co, Ni and Cu too large."], "members": [{"member": "Al_Hf, S = 1/2", "note": "a small coupling of Zr is rough; the PAW file's error in its metal's a is large", "HSE06": 2.17, "DD-PBE0": 2.2, "r²SCAN": 1.99, "PBEsol": 1.72}, {"member": "Al_Zr, S = 1/2", "note": "a small coupling of Zr is rough; the PAW file's error in its metal's a is large", "HSE06": 3.35, "DD-PBE0": 3.38, "r²SCAN": 2.91, "PBEsol": 2.42}, {"member": "H_i, S = 1/2", "note": "a small coupling of Zr is rough; the PAW file's error in its metal's a is large", "HSE06": 0.52, "DD-PBE0": 0.58, "r²SCAN": 0.58, "PBEsol": 1.48}, {"member": "La_Zr, S = 1/2", "note": "a small coupling of Zr is rough; the PAW file's error in its metal's a is large", "HSE06": 6.26, "DD-PBE0": 6.55, "r²SCAN": 6.86}], "agreement": {"margin": 1.0, "all methods": {"on_each_member's_sign": {"agree": 3, "disagree": 0, "too_close_to_tell": 1}, "on_each_pair's_order": {"agree": 3, "disagree": 0, "too_close_to_tell": 3}}, "DD-PBE0 against HSE06": {"on_each_member's_sign": {"agree": 3, "disagree": 0, "too_close_to_tell": 1}, "on_each_pair's_order": {"agree": 6, "disagree": 0}, "mean_difference": 0.103, "mean_absolute_difference_as_percent_of_the_mean_size": 3.3, "mean_absolute_difference_in_changes_between_members_as_percent_of_their_mean_size": 4.4}, "r²SCAN against HSE06": {"on_each_member's_sign": {"agree": 3, "disagree": 0, "too_close_to_tell": 1}, "on_each_pair's_order": {"agree": 5, "disagree": 0, "too_close_to_tell": 1}, "mean_difference": 0.01, "mean_absolute_difference_as_percent_of_the_mean_size": 10.4, "mean_absolute_difference_in_changes_between_members_as_percent_of_their_mean_size": 18.3}, "PBEsol against HSE06": {"on_each_member's_sign": {"agree": 2, "disagree": 0, "too_close_to_tell": 1}, "on_each_pair's_order": {"agree": 0, "disagree": 0, "too_close_to_tell": 3}, "mean_difference": -0.14, "mean_absolute_difference_as_percent_of_the_mean_size": 38.7, "mean_absolute_difference_in_changes_between_members_as_percent_of_their_mean_size": 66.8}}}, {"quantity": "the principal hyperfine coupling of ¹⁷O, for the shell and along the axis where it's largest in HSE06, in MHz", "methods_and_checks": ["These are calculated by DFT in VASP, in HSE06, a dielectric-dependent PBE0, r²SCAN and PBEsol, all at HSE06's static structure, with no spin–orbit coupling. Even in the hybrids, a small isotropic part can be off by tens of per cent or more for that reason, as each record's tests on radicals show. Each cell has one k-point. For the same spin density a coupling goes as 1/S. Against measured couplings, HSE06's median error in size was 7% for nuclei other than transition-metal guests' own, which passed our check, and 39% for those, which missed it: d³ and d⁵ ions were too small, and the d⁷ and d⁸ ions of Co, Ni and Cu too large."], "members": [{"member": "Al_Hf, S = 1/2", "note": "a small coupling of Zr is rough; the PAW file's error in its metal's a is large", "HSE06": 6.79, "DD-PBE0": 6.69, "r²SCAN": 4.48, "PBEsol": 7.02}, {"member": "Al_Zr, S = 1/2", "note": "a small coupling of Zr is rough; the PAW file's error in its metal's a is large", "HSE06": 6.82, "DD-PBE0": 6.69, "r²SCAN": 5.49, "PBEsol": 6.81}, {"member": "H_i, S = 1/2", "note": "a small coupling of Zr is rough; the PAW file's error in its metal's a is large", "HSE06": 4.71, "DD-PBE0": 4.64, "r²SCAN": 2.17, "PBEsol": 5.36}, {"member": "La_Zr, S = 1/2", "note": "a small coupling of Zr is rough; the PAW file's error in its metal's a is large", "HSE06": 6.9, "DD-PBE0": 6.69, "r²SCAN": 7.48}], "agreement": {"margin": 1.0, "all methods": {"on_each_member's_sign": {"agree": 4, "disagree": 0}, "on_each_pair's_order": {"agree": 3, "disagree": 0, "too_close_to_tell": 3}}, "DD-PBE0 against HSE06": {"on_each_member's_sign": {"agree": 4, "disagree": 0}, "on_each_pair's_order": {"agree": 3, "disagree": 0, "too_close_to_tell": 3}, "mean_difference": -0.127, "mean_absolute_difference_as_percent_of_the_mean_size": 2.0, "mean_absolute_difference_in_changes_between_members_as_percent_of_their_mean_size": 6.8}, "r²SCAN against HSE06": {"on_each_member's_sign": {"agree": 4, "disagree": 0}, "on_each_pair's_order": {"agree": 3, "disagree": 0, "too_close_to_tell": 3}, "mean_difference": -1.4, "mean_absolute_difference_as_percent_of_the_mean_size": 26.8, "mean_absolute_difference_in_changes_between_members_as_percent_of_their_mean_size": 156.7}, "PBEsol against HSE06": {"on_each_member's_sign": {"agree": 3, "disagree": 0}, "on_each_pair's_order": {"agree": 2, "disagree": 0, "too_close_to_tell": 1}, "mean_difference": 0.29, "mean_absolute_difference_as_percent_of_the_mean_size": 4.9, "mean_absolute_difference_in_changes_between_members_as_percent_of_their_mean_size": 31.3}}}, {"quantity": "the principal hyperfine coupling of ⁹¹Zr, for the shell and along the axis where it's largest in HSE06, in MHz", "methods_and_checks": ["These are calculated by DFT in VASP, in HSE06, a dielectric-dependent PBE0, r²SCAN and PBEsol, all at HSE06's static structure, with no spin–orbit coupling. Even in the hybrids, a small isotropic part can be off by tens of per cent or more for that reason, as each record's tests on radicals show. Each cell has one k-point. For the same spin density a coupling goes as 1/S. Against measured couplings, HSE06's median error in size was 7% for nuclei other than transition-metal guests' own, which passed our check, and 39% for those, which missed it: d³ and d⁵ ions were too small, and the d⁷ and d⁸ ions of Co, Ni and Cu too large."], "members": [{"member": "Al_Hf, S = 1/2", "note": "a small coupling of Zr is rough; the PAW file's error in its metal's a is large", "HSE06": -8.88, "DD-PBE0": -9.34, "r²SCAN": -8.26, "PBEsol": -10.2}, {"member": "Al_Zr, S = 1/2", "note": "a small coupling of Zr is rough; the PAW file's error in its metal's a is large", "HSE06": -6.68, "DD-PBE0": -6.92, "r²SCAN": -5.69, "PBEsol": -6.49}, {"member": "H_i, S = 1/2", "note": "a small coupling of Zr is rough; the PAW file's error in its metal's a is large", "HSE06": -4.33, "DD-PBE0": -4.22, "r²SCAN": -3.87, "PBEsol": -3.76}, {"member": "La_Zr, S = 1/2", "note": "a small coupling of Zr is rough; the PAW file's error in its metal's a is large", "HSE06": -3.2, "DD-PBE0": -3.24, "r²SCAN": -2.43}], "agreement": {"margin": 1.0, "all methods": {"on_each_member's_sign": {"agree": 4, "disagree": 0}, "on_each_pair's_order": {"agree": 5, "disagree": 0, "too_close_to_tell": 1}}, "DD-PBE0 against HSE06": {"on_each_member's_sign": {"agree": 4, "disagree": 0}, "on_each_pair's_order": {"agree": 5, "disagree": 0, "too_close_to_tell": 1}, "mean_difference": -0.157, "mean_absolute_difference_as_percent_of_the_mean_size": 3.7, "mean_absolute_difference_in_changes_between_members_as_percent_of_their_mean_size": 9.9}, "r²SCAN against HSE06": {"on_each_member's_sign": {"agree": 4, "disagree": 0}, "on_each_pair's_order": {"agree": 6, "disagree": 0}, "mean_difference": 0.71, "mean_absolute_difference_as_percent_of_the_mean_size": 12.3, "mean_absolute_difference_in_changes_between_members_as_percent_of_their_mean_size": 9.0}, "PBEsol against HSE06": {"on_each_member's_sign": {"agree": 3, "disagree": 0}, "on_each_pair's_order": {"agree": 3, "disagree": 0}, "mean_difference": -0.187, "mean_absolute_difference_as_percent_of_the_mean_size": 10.5, "mean_absolute_difference_in_changes_between_members_as_percent_of_their_mean_size": 41.5}}}]}